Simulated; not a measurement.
{"reaction": "CoCp(CO)2 + Si(OH)3(Si(OH)3) → Co(Si(OH)3)(CO)2 + Si(OH)3(cyclo[CHCHCHCHCH])", "site": "Si(OH)3(Si(OH)3) stands for an oxygen vacancy, which is an Si–Si bond. The surface is silica.", "what": "Exchange. It breaks Co–C and Si–Si, and makes Co–Si and Si–C.", "abbreviations": {"Cp": "cyclopentadienyl, C5H5"}, "about": "In area-selective deposition, unwanted growth often starts at a few sites or flaws of the surface that should stay bare. This is one first reaction at such a site, of a precursor, a fragment of one, an inhibitor, a co-reactant or a by-product. The second reactant is a small molecule that stands for one site of a surface, and its other groups only cap the bonds that would go on into the solid. It's free in the gas, so it lacks the solid's stiffness, crowding and neighbouring sites, and a cap that bends round and binds can set a value or a trend. Each molecule is taken as a monomer, though some dimerise, as many of Al's do. The entropies and rates are those of two free molecules, so they don't give a chance of sticking to a surface. The reaction was listed by rule, so the same pair may react faster in another way, and its molecules may never have been made. A complex may be held by a cap, and needn't be the lowest. Formulas show which atoms were joined at the start, and no multiple bonds.", "method": {"program": "PySCF 2.15.1, in Gaussian basis sets with density fitting. Elements beyond Kr have scalar-relativistic core potentials, and lighter ones no relativity.", "search": "The learned potential OrbMol-v2 searched each molecule's shapes, conformers and spins. It sought the path from random guesses with the bonds half made, and by drawing the free molecules together, and followed each saddle down on both sides. Isomers of one complex are taken to interconvert freely.", "structures": "The lowest few forms of each molecule and the lowest path's saddles were relaxed in ωB97X-D3(BJ), in def2-TZVP with def2-SVP on C and H. So were that path's intermediates, and the reactants' complex and the deepest one where the potential binds them by over 34 kJ/mol, in one whole spin. That functional also gave the harmonic vibrations (by finite differences), the dipoles, the Mayer bond orders and the Hirshfeld charges, whose free atoms are spherical, spin-restricted Hartree–Fock ones.", "energies": "Single points on those structures in def2-TZVPD, with no counterpoise correction. ωB97M-V is the main method, and each molecule has the spin that is lowest in it. Open shells are unrestricted, and so is a singlet saddle, pair's complex or molecule with a partly filled d shell, where ωB97X-D3(BJ) finds that lower. Those states were tested for stability only in that functional, from which the others start. The d⁰ molecules of Cr, Ru and Os were tested too, unless a doubt says otherwise, but are taken as open shells only where all four functionals prefer that by 8 kJ/mol or more, since exact exchange favours it. Other singlet molecules are restricted and untested. r²SCAN has no exact exchange, and usually puts barriers too low. Spin–orbit coupling is left out, but for the levels of free O, OH and halogen atoms, which are from separate first-order PBE0 runs in our DFT code.", "CCSD(T)": "On restricted Hartree–Fock orbitals with a frozen core, in def2-TZVPP, plus MP2's change on going to def2-QZVPP. It isn't extrapolated to a complete basis. Transition metals' outer s and p shells, and the d shells of Ga to Br and In to I, are correlated in these valence bases with no counterpoise correction, which overbinds their saddles and complexes (by up to 26 kJ/mol, or 39%, in a few tests in MP2).", "thermal_terms": "Ideal gases at 1 bar, of rigid rotors with unscaled harmonic vibrations, each in one conformer. The entropy of modes under about 100 cm⁻¹ is damped by Grimme's formula. All the methods share these terms.", "rates": "Transition-state theory from the free reactants over each saddle, with Eckart's tunnelling. That is in series with their meeting, as hard spheres 5 Å across, and with the products' parting, by detailed balance with such a meeting (or for a single product, with its falling apart at kT/h). They're forward rates, in the limit of high pressure, with any complex in a steady state. An error of 10 kJ/mol changes one eightfold at 300 °C. The shared entropies' error can be tenfold too, and isn't in the spread."}, "known_errors": ["Against measurements on small molecules, ωB97M-V missed three of our five marks. Its reaction enthalpies are off by 7 kJ/mol on average (8%) in 27 cases with no transition metal, which passed, and by 20 (24%) in 14 with one, which missed. Its 16 rates of abstraction are off threefold on average, which passed. Its 12 other rates are off twentyfold, and their changes between like cases by 106%, which missed. The worst are its only two of transition metals: Ti(NMe2)4 with NH3 is ten million times too slow, for no known reason, and Fe(CO)4 with H2, which changes spin, 20,000 times too fast. Its 20 activation energies are off by 7 kJ/mol (42%), which missed. In that order CCSD(T), which lacks that Ti case, is off by 6%, 16%, elevenfold, eightfold and 21%. Four more cases have no calculated rate. Nearly all the rates are of silanes and germanes, and none is of Mo, W, Ru, Rh or Ir, nor of an exchange between centres, a silylation, an addition to an oxo or a transfer of O.", "In 47 random cases with a rate, most of them small, a separate search from other random starts gave one over ten times higher in 1 (2%), by 300,000 times, and over ten times lower in 2.", "DFT refines only the potential's lowest saddle for a stage, unless that fails. ", "No site's model was checked against a measurement on a surface. So a small difference between two sites may be chance."], "molecules": {"CoCp(CO)2": {"spin": "singlet", "reacting_bonds": ["Co–C 2.06 Å, order 0.51; summed over that group's 5 donor atoms, 2.08"], "charges_e": ["Co -0.00"], "dipole_D": 2.05, "symmetry_number": 1}, "Si(OH)3(Si(OH)3)": {"spin": "singlet", "reacting_bonds": ["Si–Si 2.32 Å, order 0.88"], "charges_e": ["Si +0.42"], "dipole_D": 0.12, "symmetry_number": 2}, "Co(Si(OH)3)(CO)2": {"spin": "triplet", "other_spins_over_it_kJ_mol": {"singlet": {"ωB97M-V": 11.6, "PW6B95-D3(BJ)": 7.5, "PBE0-D3(BJ)": 14.4, "r²SCAN-D4": -23.6}}, "reacting_bonds": ["Co–Si 2.31 Å, order 0.81"], "charges_e": ["Co +0.10"], "dipole_D": 1.31, "symmetry_number": 1}, "Si(OH)3(cyclo[CHCHCHCHCH])": {"spin": "singlet", "reacting_bonds": ["Si–C 1.88 Å, order 0.95"], "charges_e": ["Si +0.52"], "dipole_D": 0.96, "symmetry_number": 1}}, "reaction_enthalpy_at_298_K_kJ_mol": {"ωB97M-V": 144.1, "PW6B95-D3(BJ)": 158.4, "PBE0-D3(BJ)": 149.7, "r²SCAN-D4": 188.4, "CCSD(T)": 232.8, "range": "88.7 kJ/mol, 51% of their mean size", "signs": "agree"}, "of_which_zero_point_kJ_mol": -8.0, "reaction_entropy_at_298_K_J_mol_K": 41.2, "ωB97M-V_reaction_free_energy_at_1_bar_kJ_mol": {"100 °C": 128.9, "200 °C": 124.9, "300 °C": 120.9, "400 °C": 116.9}, "paths": [{"whole_spin": "singlet", "tries": 680, "path": "The lowest found, which DFT didn't confirm whole, so it has no rate. A lower one may exist.", "stages": [{"no_saddle_in_DFT": "The potential has one between the reactants' complex and an intermediate. Its run crashed, or ran out of time or memory."}, {"saddle_between": "an intermediate that of the reacting bonds has only the old Co–C and the new Co–Si and the products' complex, by descents in DFT", "imaginary_mode_cm-1": "52i", "enthalpy_over_the_free_reactants_at_298_K_kJ_mol": {"signs": "agree"}, "of_which_zero_point_kJ_mol": 7.3, "entropy_at_298_K_J_mol_K": -236.8, "parting": ["Co–C 2.09 Å, order 0.42; summed over that group's 5 donor atoms, 1.04", "Si–Si 3.32 Å, order 0.05"], "forming": ["Co–Si 2.25 Å, order 0.76", "Si–C 2.12 Å, order 0.58"], "other_bonds_between_the_two": ["Co–Si 2.35 Å, order 0.52", "C–Si 2.70 Å, order 0.12", "C–Si 2.59 Å, order 0.15"], "charge_on_the_first_reactants_atoms_e": 0.08, "structure_Å": "Co 0.00 0.00 0.00; C -0.84 0.31 -1.89; H -1.90 0.10 -1.76; C 0.02 -0.41 -2.70; H -0.20 -1.39 -3.13; C 1.17 0.41 -3.02; H 2.01 0.10 -3.64; C 1.05 1.61 -2.38; H 1.75 2.44 -2.39; C -0.18 1.58 -1.54; H -0.82 2.48 -1.53; C 1.66 -0.60 -0.34; O 2.68 -1.03 -0.55; C -1.61 -0.02 0.75; O -2.66 -0.09 1.18; O 0.32 -2.14 2.51; H -0.47 -2.33 3.02; Si 0.53 -0.55 2.11; O 2.16 -0.26 2.33; H 2.51 -0.49 3.20; O -0.31 0.28 3.27; H -0.54 1.18 2.99; Si 0.56 2.25 0.34; O -0.64 2.52 1.48; H -0.78 3.46 1.62; O 2.08 2.11 0.92; H 2.31 1.33 1.46; O 0.70 3.78 -0.34; H 1.55 4.18 -0.12"}], "lowest_complexes_found": [{"what": "the products' complex", "enthalpy_over_the_free_reactants_at_298_K_kJ_mol": {"ωB97M-V": -33.8, "PW6B95-D3(BJ)": -13.1, "PBE0-D3(BJ)": -28.5, "r²SCAN-D4": -50.6, "range": "37.5 kJ/mol, 119% of their mean size", "signs": "agree"}, "entropy_at_298_K_J_mol_K": -224.9, "parting": ["Co–C 1.99 Å, order 0.56; summed over that group's 5 donor atoms, 2.16", "Si–Si 4.49 Å, order 0.00"], "forming": ["Co–Si 2.19 Å, order 0.82", "Si–C 1.87 Å, order 0.98"], "other_bonds_between_the_two": ["C–Si 2.82 Å, order 0.14"], "charge_on_the_first_reactants_atoms_e": 0.02}, {"what": "the reactants' complex", "enthalpy_over_the_free_reactants_at_298_K_kJ_mol": {"ωB97M-V": -33.6, "PW6B95-D3(BJ)": -30.8, "PBE0-D3(BJ)": -36.0, "r²SCAN-D4": -36.8, "range": "6.0 kJ/mol, 17% of their mean size", "signs": "agree"}, "entropy_at_298_K_J_mol_K": -187.8, "parting": ["Co–C 2.05 Å, order 0.53; summed over that group's 5 donor atoms, 2.18", "Si–Si 2.32 Å, order 0.88"], "forming": ["Co–Si 4.36 Å, order 0.00", "Si–C 4.25 Å, order 0.00"], "charge_on_the_first_reactants_atoms_e": 0.06}, {"what": "an intermediate that of the reacting bonds has only the old Co–C and the new Co–Si", "enthalpy_over_the_free_reactants_at_298_K_kJ_mol": {"ωB97M-V": 49.7, "PW6B95-D3(BJ)": 65.5, "PBE0-D3(BJ)": 59.9, "r²SCAN-D4": 42.3, "range": "23.2 kJ/mol, 43% of their mean size", "signs": "agree"}, "entropy_at_298_K_J_mol_K": -223.0, "parting": ["Co–C 2.04 Å, order 0.42; summed over that group's 5 donor atoms, 1.65", "Si–Si 2.93 Å, order 0.18"], "forming": ["Co–Si 2.24 Å, order 0.75", "Si–C 2.76 Å, order 0.05"], "other_bonds_between_the_two": ["Co–Si 2.27 Å, order 0.73", "C–Si 2.58 Å, order 0.13"], "charge_on_the_first_reactants_atoms_e": 0.11}]}, {"whole_spin": "triplet", "tries": 836, "path": "The lowest found. A lower one may exist.", "stages": [{"enthalpy_over_the_free_reactants_at_298_K_kJ_mol": {"signs": "agree"}, "of_which_zero_point_kJ_mol": 1.1, "entropy_at_298_K_J_mol_K": -206.8, "parting": ["Co–C 2.20 Å, order 0.35; summed over that group's 5 donor atoms, 1.13", "Si–Si 3.16 Å, order 0.20"], "forming": ["Co–Si 2.36 Å, order 0.76", "Si–C 2.03 Å, order 0.71"], "other_bonds_between_the_two": ["Co–Si 2.64 Å, order 0.31"], "charge_on_the_first_reactants_atoms_e": 0.24, "spin_on_them": 1.94, "structure_Å": "Co 0.00 0.00 0.00; C -2.40 0.29 1.11; H -2.67 0.07 2.14; C -2.27 -0.73 0.05; H -3.12 -1.42 -0.07; C -1.87 0.02 -1.16; H -1.81 -0.41 -2.16; C -1.68 1.34 -0.81; H -1.39 2.15 -1.48; C -2.00 1.50 0.61; H -1.92 2.43 1.17; C 1.26 1.44 -0.02; O 2.01 2.29 0.03; C 1.03 -1.06 -1.20; O 1.73 -1.66 -1.88; O -0.26 -0.82 3.43; H -0.98 -1.43 3.19; Si 0.78 -0.49 2.17; O 1.58 0.83 2.80; H 1.31 1.04 3.70; O 1.94 -1.72 2.10; H 2.48 -1.84 2.89; Si -1.11 -2.35 0.46; O -1.92 -2.66 1.89; H -1.64 -3.49 2.29; O -1.74 -3.11 -0.88; H -1.21 -3.88 -1.13; O 0.29 -3.20 0.56; H 1.01 -2.86 1.14"}]}], "rates": {"whole_spin": "triplet", "caution": "The singlet path has no rate, and may lie lower, so the real rate may be far higher than the one given.", "°C": [100, 200, 300, 400], "log10_rate_constant_cm3_per_molecule_and_s": {"ωB97M-V": [-30.6, -27.6, -25.7, -24.3], "PW6B95-D3(BJ)": [-32.3, -29.0, -26.8, -25.2], "PBE0-D3(BJ)": [-32.3, -28.9, -26.8, -25.2], "r²SCAN-D4": [-35.5, -31.5, -28.9, -27.0], "range": [4.9, 3.9, 3.2, 2.7]}, "ωB97M-V_log10_chance_per_collision": [-21.0, -18.1, -16.1, -14.8], "ωB97M-V_limited_at_300_°C_by": "a saddle", "ωB97M-V_tunnelling_factor_at_the_highest_saddle": [1.0, 1.0, 1.0, 1.0]}, "doubts": ["The singlet path has no rate, and may lie lower, so the real rate may be far higher than the one given.", "Some of these results are doubtful; see the notes after them."], "notes_on_the_results": {"doubts": ["CCSD(T) is unsure for Co(Si(OH)3)(CO)2, whose T1 diagnostic is 0.046.", "Co(Si(OH)3)(CO)2 is lower as a singlet in r²SCAN-D4 (24 kJ/mol), but every method's values are for the triplet.", "The rate is the triplet path's, which the reactants in their lowest spins can reach only by a change of spin. That crossing wasn't calculated, and can make it far slower."]}, "run_times": ["search over shapes, conformers and spins, with the learned potential OrbMol-v2, 4 runs (12 to 17 atoms): 56 to 104 s each on 4 vCPUs (AMD EPYC, Intel Xeon).", "ωB97X-D3(BJ) relaxations and vibrations, and single points in four functionals, in PySCF, 3 runs (14 to 17 atoms): 511 to 2,814 s each on 8 vCPUs (AMD EPYC).", "ωB97X-D3(BJ) relaxations and vibrations, and single points in four functionals, in PySCF (12 atoms): 6,029 s on 16 vCPUs (AMD EPYC).", "search for a reaction's path, with the learned potential OrbMol-v2, 4 runs (29 atoms): 4,434 to 6,017 s each on 16 vCPUs (AMD EPYC).", "a saddle search in PySCF, with no result as it passed its time limit: 60,004 s on 32 vCPUs (AMD EPYC).", "a saddle search in PySCF, with no result as it passed its time limit: 60,004 s on 60 vCPUs (AMD EPYC).", "ωB97X-D3(BJ) saddle search and vibrations, and single points in four functionals, in PySCF, 2 runs (29 atoms): 14,740 to 19,651 s each on 32 vCPUs (AMD EPYC).", "ωB97X-D3(BJ) relaxation of a complex, its vibrations, and single points in four functionals, in PySCF, 3 runs (29 atoms): 6,115 to 8,561 s each on 32 vCPUs (AMD EPYC).", "CCSD(T) in a triple-zeta basis, and MP2 in that and a quadruple-zeta one, in PySCF, 2 runs (15 to 17 atoms): 2,696 to 3,223 s each on 32 vCPUs (AMD EPYC).", "CCSD(T) in a triple-zeta basis, and MP2 in that and a quadruple-zeta one, in PySCF (14 atoms): 1,543 s on 16 vCPUs (AMD EPYC).", "CCSD(T) in PySCF, with no result as it passed its time limit: 24,004 s on 32 vCPUs (AMD EPYC).", "CCSD(T) in a triple-zeta basis, and MP2 in that and a quadruple-zeta one, in PySCF (12 atoms): 12,839 s on 60 vCPUs (Intel Xeon)."]}